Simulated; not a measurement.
{"material": "P4/mbm V₃B₂(100) on C2/c LuNbO₄(110)", "family": "metals on semiconductors and insulators", "design": {"substrate": "LuNbO4", "film": "V3B2", "fit": 1}, "method": "One abrupt interface between two stoichiometric slabs in vacuum, at 0 K, with the film strained to the substrate. Indices are on the axes of each space group's standard setting. Each crystal was relaxed beforehand in r²SCAN+rVV10 in VASP. The learned potential PET-MAD ranked its faces and endings, and with D3 chose the arrangement, and but for magnetic metals and some other magnets set the film's thinning and inner displacements and each slab's far face, which DFT holds as they are. r²SCAN+rVV10 in our DFT code (PAW, 480 eV, dipole correction) relaxed up to 6 Å on each side of the interface, and the same atoms of each slab alone, for up to three pairs of endings. The values are those of the pair with the highest work of separation less the cost of its two cuts, which is the potential's less what the bare slabs gain in DFT. Band edges are those of the unstrained bulk crystals in HSE06, plus any spin–orbit shift from r²SCAN in VASP, lined up by the atoms' potentials in each slab's middle, and followed to the interface along any field there.", "check_against_measurements": {"summary": "The barriers were compared with published measurements on 249 pairs, whatever face was measured and with a pair's two barriers related by its measured gap, and were 0.45 eV off for electrons and 0.53 for holes (root mean square), with the largest misses on wide gaps. Their differences between two substrates under one metal beat predicting none, though for electrons only narrowly without the gaps of over 5 eV, but those between two metals on one substrate didn't: they were 0.44 eV off against 0.38, though 70% of those measured at 0.2 eV or more had the right sign. The works were compared with those of 62 pairs, mostly from liquid drops on ceramics or glass and then raised by 28% (the median by which the solid metals' calculated surface energies exceed their liquids' measured surface tensions), and were 0.76 J/m² too high on average, most of all on nitrides, SiC and diamond, and their differences were worse than predicting none (1.04 against 0.54 J/m²). The dipole is unchecked. Where two metals' barriers were calculated to differ by 0.65 eV or more, the measured difference was typically a third of that, so a ranking of metals is the calculation's, and may not hold in real contacts. The 25 electron barriers that were calculated at 0.6 eV or less, with 1.5 eV or more for holes, were 0.5 eV too low on average. About a fifth of the library was added after this comparison: most of its magnets, ordered alloys and semimetals, every crystal of over 24 atoms, and those with Pr, Nd or a noble gas. Eleven electron barriers with those metals, seven of them Cr's, were then 0.77 eV off, or 0.43 without Cr on BN, which was 2.2 eV too low. Three more were stopped unfinished.", "properties": {"electron barrier": {"bar": "missed, with an error in a change of substrate of 0.63 eV, against a bar of 0.40 and 1.31 for predicting no change", "least_change_taken_as_resolved": "0.65 eV"}, "hole barrier": {"bar": "missed, with an error in a change of substrate of 0.80 eV, against a bar of 0.40 and 1.71 for predicting no change", "least_change_taken_as_resolved": "0.8 eV"}}, "failed": {"a barrier's change between two metals on one substrate": "an error of 0.44 eV, against a bar of 0.40 and 0.38 for predicting no change", "work of separation": "an error in a change of 1.04 J/m², against a bar of 0.45 and 0.54 for predicting no change"}}, "known_limit": "Against measurements of liquid metals on crystals with a gap, this method's works of separation did worse than predicting no change. They are those of ideal, clean faces, and can be many times the measured ones, above all on diamond, SiC and nitrides. Where our DFT code holds a lanthanide's 4f shell in the core, it uses pslibrary's PAW files with an added f projector. That projector was set by agreement with VASP, so a repeat in VASP isn't wholly independent.", "warnings": ["The 4f electrons of Lu are held in the core, as for a trivalent atom, by pslibrary's PAW files with an added f projector that was set by agreement with VASP.", "Nothing tests how far the two crystals would react in time, or whether this interface could be grown. Other faces, endings or oxygen contents can give very different values."], "caution": "Some of these results are doubtful; see the notes after them.", "substrate": {"formula": "LuNbO4", "space_group": "C2/c", "lattice_lengths_A": [6.954, 10.71, 5.019], "face": "(110)", "cells_in_the_ending": 1, "outer_planes_before_relaxing": "LuO, O₂ at 0.6 Å, Nb at 1.3 Å, O at 1.6 Å", "on_the_relaxed_bare_face": "each element's outermost atom lies at a depth of 0.0 Å for O, 0.5 Å for Lu and 1.3 Å for Nb", "hse06_gap_eV": 5.2, "r2scan_rvv10_gap_without_spin_orbit_coupling_eV": 4.1, "spin_orbit_coupling_included": true, "bare_ionisation_energy_eV": 6.51, "bare_electron_affinity_eV": 1.31}, "film": {"formula": "V3B2", "space_group": "P4/mbm", "lattice_lengths_A": [5.698, 5.698, 3.003], "face": "(100)", "cells_in_the_ending": 1, "outer_planes_before_relaxing": "V, B at 0.6 Å, V at 1.0 Å, V at 1.8 Å", "on_the_relaxed_bare_face": "each element's outermost atom lies at a depth of 0.0 Å for V and 0.7 Å for B", "note": "The lattice lengths are the unstrained crystal's, and the bare levels the strained film's.", "bare_work_function_eV": 3.64}, "fit": "5 cells of V₃B₂(100) on 3 of LuNbO₄(110), with [01-1] along [1-12], in 89.5 Å² and 244 atoms; the film is strained by +3.7% and +0.9% in the plane and −0.6% along its normal", "values": {"electron_barrier_eV": 0.75, "hole_barrier_eV": 4.45, "work_of_separation_J_per_m2": 1.93, "shortest_distance_across_A": 1.89, "interface_dipole_eV": 1.58}, "standard_errors": {}, "definitions": {"electron_barrier_eV": "The substrate's conduction edge less the Fermi level.", "hole_barrier_eV": "The Fermi level less the substrate's valence edge.", "work_of_separation_J_per_m2": "The energy to part the interface into two relaxed slabs, with the film still strained.", "shortest_distance_across_A": "The shortest distance between an atom of the substrate and one of the film.", "interface_dipole_eV": "How far joining raises the film's levels against the substrate's, from where a common vacuum level puts them."}, "search": ["the learned potential PET-MAD, with D3's dispersion, relaxed 48 placings of 3 pairs of endings, and has a work of separation of 2.22 J/m² for this one", "LuNbO₄ ends, before relaxing and in one cell of its face, in LuO, O₂ at 0.6 Å, Nb at 1.3 Å, O at 1.6 Å", "V₃B₂ ends, before relaxing and in one cell of its face, in V, B at 0.6 Å, V at 1.0 Å, V at 1.8 Å"], "other_endings": ["in the same DFT with V₃B₂ ending in V, B at 0.4 Å, V at 1.0 Å, B at 1.6 Å, which ranks 0.39 J/m² behind: electron barrier 0.96 eV, hole barrier 4.24 eV, dipole +1.92 eV and work of separation 1.60 J/m², with a bare work function of 4.19 eV for V₃B₂ and V–O nearest across (its joined cell's furthest atom, of O, moved 0.84 Å)", "in the same DFT with V₃B₂ ending in B, V at 0.4 Å, V at 1.2 Å, B at 1.6 Å, which ranks 0.72 J/m² behind: electron barrier 1.80 eV, hole barrier 3.41 eV, dipole +1.62 eV and work of separation 1.21 J/m², with a bare work function of 4.72 eV for V₃B₂ and V–O nearest across (its joined cell's furthest atom, of O, moved 0.58 Å)"], "bonding": "shortest distance across 1.89 Å (V–O, the film's atom first); contacts within 1.17 times their covalent radii and 0.7 Å of both atoms' shortest: V–O 14.5 per nm² at 1.89–2.32 Å, B–Lu 4.5 per nm² at 2.56–2.99 Å, V–Lu 1.1 per nm² at 2.93 Å", "structure": {"cell_A": [[2.682, 5.942, 0.0], [-12.374, 5.942, 0.0], [0.0, 0.0, 43.2]], "symbols": "O Lu O O Nb O O Nb O O Lu O O Lu O O Nb O O Nb O O Lu O O Lu O O Nb O O Nb O O Lu O O Lu O O Nb O O Nb O O Lu O O Lu O O Nb O O Nb O O Lu O O Lu O O Nb O O Nb O O Lu O O Lu O O Nb O O Nb O O Lu O O Lu O O Nb O O Nb O O Lu O O Lu O O Nb O O Nb O O Lu O O Lu O O Nb O O Nb O O Lu O O Lu O O Nb O O Nb O O Lu O O Lu O O Nb O O Nb O O Lu O B V V B V B V V B V B V V B V B V V B V B V V B V B V V B V B V V B V B V V B V B V V B V B V V B V B V V B V B V V B V B V V B V B V V B V B V V B V B V V B V B V V B V B V V B V B V V B V B V V B V", "substrate_atoms": 144, "positions_from_the_learned_potential_A": [[-3.5, 5.85, 6.88], [-7.23, 10.16, 7.41], [-6.37, 8.13, 7.5], [-3.79, 8.66, 7.81], [-7.58, 6.8, 8.14], [-11.25, 5.49, 8.5], [-8.86, 4.27, 9.17], [-4.97, 8.75, 9.3], [-3.69, 6.93, 9.74], [-6.16, 7.55, 10.19], [-10.26, 5.48, 10.58], [-6.51, 3.54, 10.57], [-6.47, 9.85, 11.78], [-7.72, 7.94, 11.76], [-11.79, 5.83, 12.2], [-4.26, 6.45, 12.49], [-7.92, 4.52, 13.0], [-4.02, 9.09, 13.3], [-6.62, 8.02, 13.71], [-5.41, 6.64, 14.02], [-9.06, 4.71, 14.52], [-8.89, 11.27, 14.82], [-7.92, 9.17, 15.23], [-4.2, 7.26, 15.28], [-6.79, 7.61, 16.38], [-8.09, 5.7, 16.42], [-7.12, 3.6, 16.84], [-6.94, 10.16, 17.13], [-5.58, 8.23, 17.64], [-4.37, 6.86, 17.94], [-11.98, 5.78, 18.36], [-8.09, 10.35, 18.66], [-6.73, 8.42, 19.16], [-4.25, 9.06, 19.45], [-3.28, 6.97, 19.87], [-9.72, 5.13, 20.12], [-7.2, 5.38, 21.16], [-5.73, 9.36, 21.13], [-4.87, 7.31, 21.38], [-7.2, 7.86, 22.0], [-5.97, 6.13, 22.37], [-7.21, 10.26, 22.6], [-7.33, 3.56, 23.14], [-3.26, 8.27, 23.41], [-7.06, 6.24, 24.07], [-4.44, 6.92, 24.06], [-8.7, 4.77, 24.42], [-7.36, 8.97, 25.02], [-8.52, 5.85, 6.88], [0.13, 4.22, 7.41], [0.98, 2.19, 7.5], [-8.81, 8.66, 7.81], [-0.23, 0.86, 8.14], [-1.22, 5.49, 8.5], [1.18, 4.27, 9.17], [-9.99, 8.75, 9.3], [-8.71, 6.93, 9.74], [-11.18, 7.55, 10.19], [-0.22, 5.48, 10.58], [-8.85, 9.49, 10.57], [0.88, 3.91, 11.78], [-0.37, 1.99, 11.76], [-1.75, 5.83, 12.2], [-9.28, 6.45, 12.49], [-10.25, 10.46, 13.0], [-9.04, 9.09, 13.3], [0.74, 2.07, 13.71], [-10.43, 6.64, 14.02], [0.97, 4.71, 14.52], [-1.54, 5.33, 14.82], [-0.56, 3.23, 15.23], [-9.22, 7.26, 15.28], [0.56, 1.67, 16.38], [1.95, 5.7, 16.42], [-9.45, 9.54, 16.84], [0.41, 4.22, 17.13], [-10.6, 8.23, 17.64], [-9.39, 6.86, 17.94], [-1.95, 5.78, 18.36], [-0.74, 4.41, 18.66], [0.63, 2.48, 19.16], [-9.24, 9.06, 19.4], [-8.18, 6.95, 19.84], [0.35, 5.05, 20.1], [-9.59, 11.1, 21.19], [-10.81, 9.29, 21.04], [-9.65, 7.45, 21.4], [0.25, 1.55, 21.97], [-10.7, 5.89, 21.96], [-0.1, 3.95, 22.5], [-9.8, 9.33, 23.7], [-8.5, 7.96, 23.48], [-9.25, 11.51, 25.27], [-9.84, 6.55, 23.7], [0.69, 3.85, 24.58], [-0.68, 2.19, 24.92], [1.52, 5.85, 6.88], [-4.89, 4.22, 7.41], [-4.04, 2.19, 7.5], [-1.45, 2.72, 7.81], [-2.56, 6.8, 8.14], [-6.24, 5.49, 8.5], [-3.84, 4.27, 9.17], [-2.64, 2.81, 9.3], [-1.35, 0.99, 9.74], [-1.14, 7.55, 10.19], [-5.24, 5.48, 10.58], [-1.49, 3.54, 10.57], [-4.14, 3.91, 11.78], [-2.7, 7.94, 11.76], [-6.77, 5.83, 12.2], [0.76, 6.45, 12.49], [-2.9, 4.52, 13.0], [-1.69, 3.15, 13.3], [-4.28, 2.07, 13.71], [-0.39, 6.64, 14.02], [-4.05, 4.71, 14.52], [-6.56, 5.33, 14.82], [-5.58, 3.23, 15.23], [-1.86, 1.32, 15.28], [-1.77, 7.61, 16.38], [-3.07, 5.7, 16.42], [-2.1, 3.6, 16.84], [-4.61, 4.22, 17.13], [-3.25, 2.29, 17.64], [0.65, 6.86, 17.94], [-6.97, 5.78, 18.36], [-5.75, 4.41, 18.66], [-4.39, 2.48, 19.16], [-1.84, 3.09, 19.5], [-0.91, 0.93, 19.83], [-4.54, 5.04, 19.89], [-2.2, 5.37, 21.1], [-3.5, 3.49, 21.04], [-2.44, 1.34, 21.44], [-2.48, 8.17, 21.72], [-0.72, 5.74, 22.13], [-4.69, 4.78, 22.51], [-2.53, 3.28, 23.15], [-1.27, 1.87, 23.15], [-1.78, 6.44, 23.52], [0.82, 6.04, 23.75], [-3.29, 5.08, 24.17], [-4.82, 3.34, 24.62], [-10.03, 5.11, 36.32], [-9.83, 7.22, 36.1], [-9.35, 11.44, 35.43], [-7.79, 6.83, 35.02], [-9.55, 5.48, 34.32], [-8.67, 10.04, 33.8], [-9.01, 7.83, 33.34], [-11.34, 6.03, 32.56], [-9.03, 5.88, 32.17], [-9.17, 9.64, 31.56], [-10.06, 5.08, 30.93], [-9.7, 7.31, 30.53], [-9.32, 11.47, 29.74], [-7.75, 6.86, 29.37], [-9.54, 5.46, 28.76], [-8.64, 10.07, 28.06], [-8.99, 7.83, 27.73], [-11.25, 6.09, 26.95], [-8.96, 5.88, 26.71], [-9.13, 9.69, 25.83], [0.41, 1.55, 36.32], [0.61, 3.65, 36.1], [-1.6, 1.93, 35.43], [-9.73, 9.21, 35.02], [-11.49, 7.85, 34.32], [-0.91, 0.53, 33.8], [1.43, 4.26, 33.34], [-0.91, 2.46, 32.56], [-10.97, 8.26, 32.17], [1.26, 6.07, 31.56], [0.38, 1.52, 30.91], [0.74, 3.75, 30.53], [-1.57, 1.96, 29.74], [-9.67, 9.27, 29.35], [-11.48, 7.9, 28.73], [-0.86, 0.58, 28.06], [1.45, 4.32, 27.7], [-0.86, 2.52, 26.91], [-10.82, 8.37, 26.69], [1.38, 6.23, 25.82], [-1.53, 3.93, 36.32], [-1.33, 6.03, 36.1], [-3.53, 4.31, 35.43], [0.7, 5.64, 35.02], [-1.05, 4.29, 34.32], [-2.85, 2.91, 33.8], [-0.51, 6.64, 33.34], [-2.85, 4.84, 32.56], [-0.54, 4.69, 32.17], [-3.36, 2.51, 31.56], [-1.56, 3.89, 30.92], [-1.2, 6.11, 30.54], [-3.53, 4.31, 29.75], [0.77, 5.7, 29.35], [-1.04, 4.31, 28.73], [-2.84, 2.9, 28.07], [-0.48, 6.66, 27.71], [-2.82, 4.83, 27.04], [-0.49, 4.79, 26.62], [-3.66, 2.45, 25.94], [-3.47, 6.3, 36.32], [-3.27, 8.41, 36.1], [-5.47, 6.69, 35.43], [-3.92, 2.08, 35.02], [-2.99, 6.67, 34.32], [-4.79, 5.28, 33.8], [-5.13, 3.07, 33.34], [-4.78, 7.21, 32.56], [-2.47, 7.07, 32.17], [-5.3, 4.89, 31.56], [-3.5, 6.26, 30.92], [-3.15, 8.48, 30.55], [-5.47, 6.68, 29.75], [-3.86, 2.1, 29.37], [-3.02, 6.64, 28.74], [-4.8, 5.27, 28.08], [-5.15, 3.04, 27.74], [-4.76, 7.16, 26.9], [-2.45, 6.98, 26.68], [-5.51, 4.61, 25.99], [-5.41, 8.68, 36.32], [-7.89, 4.84, 36.1], [-7.41, 9.06, 35.43], [-5.86, 4.46, 35.02], [-4.93, 9.04, 34.32], [-6.73, 7.66, 33.8], [-7.07, 5.45, 33.34], [-6.72, 9.59, 32.56], [-7.1, 3.5, 32.17], [-7.24, 7.26, 31.56], [-5.44, 8.64, 30.92], [-7.77, 4.91, 30.55], [-7.4, 9.07, 29.74], [-5.83, 4.47, 29.38], [-4.95, 8.99, 28.73], [-6.7, 7.63, 28.07], [-7.09, 5.41, 27.75], [-6.76, 9.54, 26.97], [-7.18, 3.48, 26.65], [-7.27, 7.18, 25.86]], "relaxed_positions_A": [[-3.5, 5.85, 6.88], [-7.23, 10.16, 7.41], [-6.37, 8.13, 7.5], [-3.79, 8.66, 7.81], [-7.58, 6.8, 8.14], [-11.25, 5.49, 8.5], [-8.86, 4.27, 9.17], [-4.97, 8.75, 9.3], [-3.69, 6.93, 9.74], [-6.16, 7.55, 10.19], [-10.26, 5.48, 10.58], [-6.51, 3.54, 10.57], [-6.47, 9.85, 11.78], [-7.72, 7.94, 11.76], [-11.79, 5.83, 12.2], [-4.26, 6.45, 12.49], [-7.92, 4.52, 13.0], [-4.02, 9.09, 13.3], [-6.62, 8.02, 13.71], [-5.41, 6.64, 14.02], [-9.06, 4.71, 14.52], [-8.89, 11.27, 14.82], [-7.92, 9.17, 15.23], [-4.2, 7.26, 15.28], [-6.79, 7.61, 16.38], [-8.09, 5.7, 16.42], [-7.12, 3.6, 16.84], [-6.94, 10.16, 17.13], [-5.58, 8.23, 17.64], [-4.37, 6.86, 17.94], [-11.98, 5.78, 18.36], [-8.09, 10.35, 18.66], [-6.73, 8.42, 19.16], [-4.25, 9.05, 19.43], [-3.26, 6.96, 19.9], [-9.73, 5.14, 20.12], [-7.21, 5.35, 21.08], [-5.72, 9.36, 21.1], [-4.77, 7.36, 21.46], [-7.17, 7.82, 21.82], [-6.01, 6.14, 22.36], [-7.32, 10.19, 22.57], [-7.39, 3.59, 23.07], [-3.39, 8.2, 23.26], [-7.15, 6.27, 23.98], [-4.55, 6.88, 23.98], [-8.76, 4.74, 24.34], [-7.46, 8.98, 24.96], [-8.52, 5.85, 6.88], [0.13, 4.22, 7.41], [0.98, 2.19, 7.5], [-8.81, 8.66, 7.81], [-0.23, 0.86, 8.14], [-1.22, 5.49, 8.5], [1.18, 4.27, 9.17], [-9.99, 8.75, 9.3], [-8.71, 6.93, 9.74], [-11.18, 7.55, 10.19], [-0.22, 5.48, 10.58], [-8.85, 9.49, 10.57], [0.88, 3.91, 11.78], [-0.37, 1.99, 11.76], [-1.75, 5.83, 12.2], [-9.28, 6.45, 12.49], [-10.25, 10.46, 13.0], [-9.04, 9.09, 13.3], [0.74, 2.07, 13.71], [-10.43, 6.64, 14.02], [0.97, 4.71, 14.52], [-1.54, 5.33, 14.82], [-0.56, 3.23, 15.23], [-9.22, 7.26, 15.28], [0.56, 1.67, 16.38], [1.95, 5.7, 16.42], [-9.45, 9.54, 16.84], [0.41, 4.22, 17.13], [-10.6, 8.23, 17.64], [-9.39, 6.86, 17.94], [-1.95, 5.78, 18.36], [-0.74, 4.41, 18.66], [0.63, 2.48, 19.16], [-9.24, 9.07, 19.39], [-8.16, 6.95, 19.86], [0.42, 5.03, 20.0], [-9.61, 11.12, 21.16], [-10.81, 9.31, 21.11], [-9.65, 7.46, 21.34], [0.27, 1.55, 21.95], [-10.69, 5.91, 21.93], [-0.16, 4.0, 22.39], [-9.96, 9.28, 23.55], [-8.51, 8.06, 23.34], [-9.37, 11.48, 25.21], [-9.83, 6.52, 23.63], [0.53, 3.77, 24.48], [-0.83, 2.12, 24.95], [1.52, 5.85, 6.88], [-4.89, 4.22, 7.41], [-4.04, 2.19, 7.5], [-1.45, 2.72, 7.81], [-2.56, 6.8, 8.14], [-6.24, 5.49, 8.5], [-3.84, 4.27, 9.17], [-2.64, 2.81, 9.3], [-1.35, 0.99, 9.74], [-1.14, 7.55, 10.19], [-5.24, 5.48, 10.58], [-1.49, 3.54, 10.57], [-4.14, 3.91, 11.78], [-2.7, 7.94, 11.76], [-6.77, 5.83, 12.2], [0.76, 6.45, 12.49], [-2.9, 4.52, 13.0], [-1.69, 3.15, 13.3], [-4.28, 2.07, 13.71], [-0.39, 6.64, 14.02], [-4.05, 4.71, 14.52], [-6.56, 5.33, 14.82], [-5.58, 3.23, 15.23], [-1.86, 1.32, 15.28], [-1.77, 7.61, 16.38], [-3.07, 5.7, 16.42], [-2.1, 3.6, 16.84], [-4.61, 4.22, 17.13], [-3.25, 2.29, 17.64], [0.65, 6.86, 17.94], [-6.97, 5.78, 18.36], [-5.75, 4.41, 18.66], [-4.39, 2.48, 19.16], [-1.86, 3.09, 19.45], [-0.88, 0.92, 19.85], [-4.53, 5.05, 19.85], [-2.2, 5.37, 21.04], [-3.46, 3.49, 21.03], [-2.43, 1.34, 21.32], [-2.38, 8.13, 21.67], [-0.75, 5.81, 22.14], [-4.71, 4.79, 22.41], [-2.58, 3.26, 23.16], [-1.34, 1.82, 23.12], [-1.89, 6.41, 23.52], [0.74, 5.98, 23.75], [-3.38, 5.04, 24.12], [-4.94, 3.3, 24.49], [-10.14, 5.09, 36.28], [-9.94, 7.19, 36.05], [-9.46, 11.41, 35.38], [-7.9, 6.81, 34.97], [-9.66, 5.45, 34.27], [-8.77, 10.01, 33.75], [-9.12, 7.8, 33.3], [-11.45, 6.0, 32.51], [-9.14, 5.85, 32.12], [-9.28, 9.61, 31.51], [-10.18, 5.05, 30.88], [-9.81, 7.27, 30.49], [-9.43, 11.44, 29.69], [-7.87, 6.82, 29.32], [-9.66, 5.43, 28.72], [-8.76, 10.04, 27.99], [-9.1, 7.78, 27.68], [-11.3, 6.05, 26.86], [-9.07, 5.83, 26.64], [-9.28, 9.65, 25.74], [0.3, 1.52, 36.28], [0.5, 3.62, 36.05], [-1.7, 1.91, 35.38], [-9.84, 9.18, 34.97], [-11.59, 7.83, 34.27], [-1.02, 0.5, 33.75], [1.32, 4.24, 33.3], [-1.02, 2.43, 32.51], [-11.08, 8.23, 32.12], [1.15, 6.05, 31.51], [0.27, 1.49, 30.87], [0.62, 3.72, 30.47], [-1.68, 1.93, 29.69], [-9.79, 9.23, 29.3], [-11.61, 7.86, 28.66], [-0.98, 0.54, 28.0], [1.32, 4.28, 27.64], [-1.01, 2.51, 26.86], [-10.93, 8.34, 26.63], [1.24, 6.13, 25.77], [-1.64, 3.9, 36.28], [-1.44, 6.0, 36.05], [-3.64, 4.28, 35.38], [0.59, 5.62, 34.97], [-1.16, 4.26, 34.27], [-2.96, 2.88, 33.75], [-0.62, 6.61, 33.3], [-2.96, 4.81, 32.51], [-0.65, 4.66, 32.12], [-3.47, 2.48, 31.51], [-1.68, 3.86, 30.87], [-1.31, 6.08, 30.49], [-3.65, 4.27, 29.72], [0.66, 5.67, 29.3], [-1.17, 4.28, 28.68], [-2.96, 2.87, 28.02], [-0.59, 6.63, 27.68], [-2.95, 4.82, 27.0], [-0.6, 4.75, 26.55], [-3.81, 2.41, 25.84], [-3.58, 6.27, 36.28], [-3.38, 8.38, 36.05], [-5.58, 6.66, 35.38], [-4.03, 2.05, 34.97], [-3.1, 6.64, 34.27], [-4.9, 5.25, 33.75], [-5.24, 3.05, 33.3], [-4.89, 7.19, 32.51], [-2.58, 7.04, 32.12], [-5.41, 4.86, 31.51], [-3.62, 6.23, 30.88], [-3.27, 8.44, 30.5], [-5.59, 6.65, 29.71], [-3.97, 2.07, 29.33], [-3.15, 6.61, 28.69], [-4.93, 5.22, 28.05], [-5.26, 3.0, 27.69], [-4.91, 7.12, 26.88], [-2.55, 6.95, 26.63], [-5.53, 4.49, 25.93], [-5.52, 8.65, 36.28], [-8.0, 4.81, 36.05], [-7.52, 9.04, 35.38], [-5.96, 4.43, 34.97], [-5.04, 9.01, 34.27], [-6.84, 7.63, 33.75], [-7.18, 5.42, 33.3], [-6.83, 9.56, 32.51], [-7.2, 3.47, 32.12], [-7.34, 7.23, 31.51], [-5.56, 8.61, 30.88], [-7.88, 4.88, 30.5], [-7.51, 9.04, 29.7], [-5.94, 4.44, 29.34], [-5.08, 8.96, 28.69], [-6.84, 7.59, 28.02], [-7.21, 5.38, 27.71], [-6.87, 9.51, 26.92], [-7.28, 3.46, 26.61], [-7.38, 7.18, 25.79]], "largest_force_eV_per_A": 0.071}, "notes_on_the_results": {"warnings": ["The joined cell has rearranged, moving an atom of O in LuNbO₄ by 1.5 Å, and another search could end elsewhere.", "The crystals have begun to react or mix, and the values include that. These atoms have lost at least half of their shortest bonds to their own crystal, and are bonded to the other: 1 O of LuNbO₄ (from Nb to V)."]}, "run_times": ["structure search with the learned potential PET-MAD and D3 (244 atoms): 1,042 s on 16 vCPUs (AMD EPYC).", "r²SCAN+rVV10 potentials and edges of a bulk crystal in our DFT code (12 atoms): 8 s on 16 vCPUs (AMD EPYC).", "HSE06 band edges of a bulk crystal in our DFT code (12 atoms): 42 s on 16 vCPUs (AMD EPYC).", "r²SCAN+rVV10 relaxation of a slab in our DFT code, 8 runs (144 to 244 atoms): 1,419 to 25,708 s each on 16 vCPUs (AMD EPYC, Intel Xeon).", "r²SCAN+rVV10 single point of a slab in our DFT code, 3 runs (244 atoms): 1,196 to 2,484 s each on 60 vCPUs (AMD EPYC, Intel Xeon).", "r²SCAN+rVV10 single point of a slab in our DFT code (144 atoms): 670 s on 16 vCPUs (AMD EPYC).", "r²SCAN+rVV10 relaxation of a slab in our DFT code, 3 runs (100 atoms): 77 to 80 s each on 16 vCPUs (AMD EPYC).", "r²SCAN+rVV10 single point of a slab in our DFT code, 3 runs (100 atoms): 29 to 87 s each on 16 vCPUs (AMD EPYC)."]}